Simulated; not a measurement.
{"property": "how strain changes a point defect's energies", "host": "quartz-type GeO2", "formula": "GeO2", "defect": "F on a site of O paired with a vacancy of O", "symbol": "F_O–v_O", "method": "Plane-wave PAW DFT, in a supercell of 126 sites with one k-point away from Γ, Gaussian smearing of 0.01 eV and no symmetry, at 0 K and without vibrations, dispersion or spin–orbit coupling. Each charge starts from its own lowest site, structure and spin, which a search of many sites, rebonded shapes and random moves had found in r²SCAN and HSE06, without strain and with an older build. HSE06 relaxed the atoms to 0.005 eV/Å without strain, and to 0.01 at each strain of the series. DD-r²SCAN and r²SCAN each moved the atoms again, without strain. Each method has its own lattice and elastic constants, and its cutoff's middle is 510 eV in HSE06, 570 eV in DD-r²SCAN and 570 eV in r²SCAN. DD-r²SCAN is a dielectric-dependent global hybrid on r²SCAN, whose 33.9% of exact exchange is the inverse of r²SCAN's optical permittivity. Each relaxed cell was searched for lower electronic states. A strained one starts from the unstrained structure and magnetic order, so another form may come lower under strain. Dipoles come from the stress less the perfect supercell's, averaged over the defect's own symmetry. Charged formation energies have Kumagai and Oba's correction, with r²SCAN's static permittivity and its slope in the strain. Their dipoles take the band edge's own slope, in place of the program's estimated offset.", "known_error": "Against measurements, and as a share of their mean size, HSE06 missed the volumes of 12 dopants in Si, Ge, GaAs and diamond by 20% on average, the pressure shifts of 16 levels in Si, Ge, GaAs and InP by 19%, and the traceless dipoles of 6 defects in Si and diamond by 26%, with every clear sign right. Most of those levels' shifts are largely the band's own. No other host was checked, and so no oxide or nitride.", "definitions": "Strain and stress are positive in tension. The conventional cell's a lies along x and its b in the plane of x and y, and tensors are listed as xx, yy, zz, yz, xz and xy. The elastic dipole is minus the formation energy's slope in the strain, with the atoms' chemical potentials fixed. The relaxation volume is that energy's slope in the pressure, where 1 Å³ is 6.24 meV/GPa. It's the crystal's change of volume at a fixed number of sites. An atom's listed neighbours are only its nearest, and may leave out bonds that are over about a tenth longer. So these volumes and the series leave out the new site that a vacancy's atom may take elsewhere, which its formation volume and enthalpy would include. A charged defect's values depend on where its electrons go, and have the Fermi level tied to the valence band's top unless they name the conduction band. Where a strain splits either edge, dipoles and slopes take its mean, while the series takes the highest valence state and the lowest conduction one. Under biaxial strain the crystal is a film on the named plane with a free face, and under uniaxial stress a bar along the named direction with free sides, both by linear elasticity. Slopes are for the printed orientation under each equivalent plane or direction. The series takes at each sign the one that lowers the energy most, as if the defect could turn. Each charge is oriented and turned by itself, so the difference of two charges' printed slopes needn't be a level's. The values hold only for the printed form and its copies under the host's symmetry. Any form on an unlike site or along an unlike bond wasn't strained, though it can lie close in energy and have slopes of the other sign.", "notes": ["By the search it can also take the charge +3, at which it wasn't strained."], "host_crystal": {"space_group": "P3_121", "a_b_c_Å": {"HSE06": [5.066, 5.066, 5.698], "DD-r²SCAN": [4.996, 4.996, 5.633], "r²SCAN": [4.987, 4.987, 5.675]}, "volume_per_atom_Å3": {"HSE06": 14.07, "DD-r²SCAN": 13.53, "r²SCAN": 13.58}, "bulk_modulus_GPa": {"HSE06": 37, "DD-r²SCAN": 39, "r²SCAN": 40}, "elastic_constants_in_HSE06_GPa": {"C11": 62, "C12": 19, "C13": 22, "C14": -3, "C24": 3, "C33": 99, "C44": 37, "C56": -3, "C66": 22}, "band_gap_eV": {"HSE06": 5.51, "DD-r²SCAN": 7.84, "r²SCAN": 4.22}, "gap_under_pressure_meV_per_GPa": {"HSE06": 56.0, "DD-r²SCAN": 51.3, "r²SCAN": 41.7}, "dipole_to_add_per_unit_charge_for_the_conduction_band_in_HSE06_eV": [2.2, 2.2, 1.5, 0.0, 0.0, 0.0]}, "states": [{"charge": 1, "net_spin_μB": 0, "structure_in_HSE06": {"point_group_within_0.1_Å": "1", "in_words": "One F has 1 Ge at 1.72 Å, and lies on a site of O, which in the perfect crystal has 2 neighbours at a mean 1.74 Å. One Ge lies between the sites, with 2 O at 1.72 to 1.73 Å, 1 O at 2.05 Å and 1 Ge at 2.49 Å. A site of Ge, which in the perfect crystal has 4 neighbours at a mean 1.74 Å, is empty, with 1 O at 1.59 Å, 1 F at 1.82 Å and 1 O at 1.89 Å from its middle. A site of O, which in the perfect crystal has 2 neighbours at a mean 1.74 Å, is empty, with 1 Ge at 1.77 Å from its middle. The host's other largest moves are O by 0.60 Å.", "nearest_atoms_Å": ["Ge 0.95 -0.46 -0.74", "F -0.95 0.26 1.59", "O -0.26 -1.68 -0.72", "O 1.86 -0.79 0.69", "Ge -2.54 -0.05 2.16", "Ge 1.11 1.85 -1.65", "O 2.38 -1.10 -2.06"]}, "Bader_charges_and_volumes_in_HSE06": "F -0.74 e and 18.0 Å³; Ge +1.79 e and 13.8 Å³; the perfect host's Ge +2.60 e and 7.5 Å³; the perfect host's O -1.30 e and 17.3 Å³", "elastic_dipole_eV": {"HSE06": [-2.1, -4.1, -1.3, 1.3, 2.2, 1.1], "DD-r²SCAN": [-2.8, -3.8, -1.3, 1.4, 2.7, 1.4], "r²SCAN": [-2.5, -3.3, -1.2, 1.4, 2.4, 1.1]}, "relaxation_volume_Å3": {"HSE06": -11.9, "DD-r²SCAN": -12.4, "r²SCAN": -10.5}, "relaxation_volume_with_the_Fermi_level_at_the_conduction_band_Å3": {"HSE06": -2.9, "DD-r²SCAN": -4.1, "r²SCAN": -3.8}, "slopes_of_the_formation_energy": {"meV_per_%_of_biaxial_strain": {"(0 0 1)": {"HSE06": 57, "DD-r²SCAN": 61, "r²SCAN": 52}}, "meV_per_%_of_strain_under_uniaxial_stress": {"[1 0 0]": {"HSE06": 7, "DD-r²SCAN": 14, "r²SCAN": 12}, "[1 1 0]": {"HSE06": 14, "DD-r²SCAN": 9, "r²SCAN": 7}, "[0 1 0]": {"HSE06": 42, "DD-r²SCAN": 43, "r²SCAN": 34}}}}, {"charge": -1, "net_spin_μB": 0, "structure_in_HSE06": {"point_group_within_0.1_Å": "2", "in_words": "One F lies between the sites, with 2 Ge at 2.04 to 2.12 Å. A site of O, which in the perfect crystal has 2 neighbours at a mean 1.74 Å, is empty, with 2 Ge at 1.41 to 1.43 Å from its middle. A site of O, which in the perfect crystal has 2 neighbours at a mean 1.74 Å, is empty, with 2 Ge at 1.42 to 1.44 Å from its middle. The host's other largest moves are Ge by 0.39 Å, Ge by 0.39 Å, O by 0.38 Å and O by 0.37 Å.", "nearest_atoms_Å": ["F -0.02 -0.17 -0.01", "Ge 1.30 -1.26 -1.13", "Ge -1.70 0.46 1.11", "Ge 0.20 0.79 2.69", "Ge 0.68 0.56 -2.73", "O 1.87 0.99 2.16", "O 0.00 2.10 -2.19"]}, "Bader_charges_and_volumes_in_HSE06": "F -0.83 e and 14.0 Å³", "elastic_dipole_eV": {"HSE06": [-4.5, -3.0, -5.5, 2.3, -4.1, 1.6], "DD-r²SCAN": [-4.1, -3.0, -5.5, 2.5, -4.3, 1.3], "r²SCAN": [-3.4, -2.8, -5.0, 2.2, -3.9, 0.4]}, "relaxation_volume_Å3": {"HSE06": -17.6, "DD-r²SCAN": -16.2, "r²SCAN": -13.8}, "relaxation_volume_with_the_Fermi_level_at_the_conduction_band_Å3": {"HSE06": -26.6, "DD-r²SCAN": -24.4, "r²SCAN": -20.4}, "slopes_of_the_formation_energy": {"meV_per_%_of_biaxial_strain": {"(0 0 1)": {"HSE06": 50, "DD-r²SCAN": 48, "r²SCAN": 39}}, "meV_per_%_of_strain_under_uniaxial_stress": {"[1 0 0]": {"HSE06": 26, "DD-r²SCAN": 22, "r²SCAN": 16}, "[1 1 0]": {"HSE06": 1, "DD-r²SCAN": 4, "r²SCAN": 7}, "[0 1 0]": {"HSE06": 30, "DD-r²SCAN": 26, "r²SCAN": 16}}}}], "levels": [{"transition": "(+1/-1)", "notes": ["These charges' lowest forms are different centres, on unlike sites, along unlike axes or with their parts exchanged. So this level and its shifts hold only if the defect can move from one to the other."], "above_the_valence_band_eV": {"HSE06": 4.18, "DD-r²SCAN": 5.46, "r²SCAN": 3.2}, "growth_of_its_distance_from_the_valence_band_meV_per_GPa": {"HSE06": -18, "DD-r²SCAN": -12, "r²SCAN": -10}, "growth_of_its_distance_from_the_conduction_band_meV_per_GPa": {"HSE06": 74, "DD-r²SCAN": 63, "r²SCAN": 52}}], "agreement_of_the_methods": "Each of the defect's volumes and slopes has 3 methods. Of the 13 that aren't close to zero, they agree on every sign, and their range is a median 30% of the largest size. They agree on the order of the charges' volumes.", "series_in_HSE06": {"hydrostatic_pressure": {"volume_change_%": [-1.5, 0.0, 1.5], "pressure_GPa": [0.57, 0.0, -0.55], "band_gap_eV": [5.543, 5.513, 5.48], "charge_+1": {"change_in_formation_energy_meV": [-40, 0, 38], "the_same_at_the_conduction_band_meV": [-10, 0, 5], "mean_distance_from_F_to_its_1_nearest_Ge_Å": [1.719, 1.719, 1.718], "mean_distance_from_an_empty_site_of_O_to_its_neighbours_less_any_that_has_left_its_site_Å": [1.756, 1.766, 1.776]}, "charge_-1": {"change_in_formation_energy_meV": [-59, 0, 60], "mean_distance_from_F_to_its_2_nearest_Ge_Å": [2.073, 2.081, 2.089], "mean_distance_from_an_empty_site_of_O_to_its_neighbours_Å": [1.431, 1.425, 1.418]}, "(+1/-1)_between_different_centres_above_the_valence_band_eV": [4.173, 4.183, 4.194]}, "biaxial_strain_on_(0 0 1)": {"strain_%": [-2.0, -1.0, 0.0, 1.0, 2.0], "stress_GPa": [-1.51, -0.73, 0.0, 0.7, 1.36], "volume_change_per_unit_strain": 1.55, "band_gap_eV": [5.557, 5.546, 5.513, 5.474, 5.432], "rise_of_the_valence_top_beyond_its_mean_slope_meV": [26, 3, 0, 0, 0], "charge_+1": {"change_in_formation_energy_meV": [-88, -53, 0, 54, 106], "the_same_at_the_conduction_band_meV": [-44, -20, 0, 15, 25], "mean_distance_from_F_to_its_1_nearest_Ge_Å": [1.719, 1.719, 1.719, 1.718, 1.718], "mean_distance_from_an_empty_site_of_O_to_its_neighbours_less_any_that_has_left_its_site_Å": [1.755, 1.761, 1.766, 1.771, 1.778]}, "charge_-1": {"change_in_formation_energy_meV": [-122, -51, 0, 49, 98], "mean_distance_from_F_to_its_2_nearest_Ge_Å": [2.065, 2.072, 2.081, 2.096, 2.117], "mean_distance_from_an_empty_site_of_O_to_its_neighbours_Å": [1.438, 1.431, 1.425, 1.418, 1.413]}, "(+1/-1)_between_different_centres_above_the_valence_band_eV": [4.166, 4.184, 4.183, 4.181, 4.179]}, "uniaxial_stress_along_[1 0 0]_unless_another_is_named": {"strain_%": [-1.0, 0.0, 1.0], "stress_GPa": [-0.52, 0.0, 0.54], "volume_change_per_unit_strain": 0.58, "band_gap_eV": [5.525, 5.513, 5.498], "charge_+1": {"direction": ["[0 1 0]", null, "[1 0 0]"], "change_in_formation_energy_meV": [-41, 0, 4], "the_same_at_the_conduction_band_meV": [-29, 0, -11], "mean_distance_from_F_to_its_1_nearest_Ge_Å": [1.719, 1.719, 1.718], "mean_distance_from_an_empty_site_of_O_to_its_neighbours_less_any_that_has_left_its_site_Å": [1.76, 1.766, 1.766]}, "charge_-1": {"direction": ["[0 1 0]", null, "[1 1 0]"], "change_in_formation_energy_meV": [-27, 0, 0], "mean_distance_from_F_to_its_2_nearest_Ge_Å": [2.077, 2.081, 2.078], "mean_distance_from_an_empty_site_of_O_to_its_neighbours_Å": [1.43, 1.425, 1.427]}, "(+1/-1)_between_different_centres_above_the_valence_band_eV": [4.19, 4.183, 4.181]}}, "run_times": ["HSE06 relaxation and search for lower states of the perfect supercell, in the DFT code (126 atoms): 28 s on one H200.", "HSE06 relaxation and search for lower states, in the DFT code, 2 runs (125 atoms): 25 to 33 s each on one H100.", "HSE06 relaxations and searches for lower states under strain of the perfect supercell, in the DFT code, 5 runs (126 atoms): 38 to 70 s each on one H200.", "HSE06 relaxations and searches for lower states under strain, in the DFT code, 2 runs (125 atoms): 148 to 305 s each on one H100.", "DD-r²SCAN relaxation and search for lower states of the perfect supercell, in the DFT code (126 atoms): 34 s on one H200.", "DD-r²SCAN relaxation and search for lower states, in the DFT code, 2 runs (125 atoms): 36 to 38 s each on one H100.", "r²SCAN relaxation and search for lower states of the perfect supercell, in the DFT code (126 atoms): 163 s on 8 vCPUs (AMD EPYC).", "r²SCAN relaxation and search for lower states, in the DFT code, 2 runs (125 atoms): 156 to 158 s each on 8 vCPUs (AMD EPYC 9755)."]}